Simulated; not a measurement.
{"title": "Ordered monolayers of R–PO(OH)₂ (R = pentafluorophenyl) on bare Ni(111)", "method": "Plane-wave PAW DFT in VASP 6.6.1, at 0 K with no vibrations. rev-vdW-DF2 relaxed the structures, and r²SCAN+rVV10, optB88-vdW and BEEF-vdW are single points on those. The three vdW-DFs use VASP's recommended PAW datasets at 500 eV, and r²SCAN+rVV10 harder ones at 600 eV. The single points have real-space projectors, a dipole correction and on a metal a finer mesh of k-points than the relaxations. Smearing is Gaussian, of 0.15 eV on a metal and otherwise 0.03, and energies are extrapolated to none. At each density, rigid molecules with extended chains were packed from random starts, the learned potential PET-MAD-S with D3 relaxed and varied the best of those, and DFT relaxed the lowest few. The free molecule is the lowest of up to four conformers, with its chain extended. A second search on the potential began from the lowest arrangements of the heads and their protons that it had found with ethyl tails. Further searches started with a ring lying flat on the face, and at each density also with an upright molecule beside it. That one had to stay bound to the face. The face is a ferromagnet, with collinear spins.", "known_errors": "This kind of calculation missed our marks against measured monolayers, each of which was compared at its measured density, or else at the one with the lowest energy per molecule. For 33 layers the change of work function was off by 0.5 to 0.6 eV (69 to 87%, by the functional), mostly too negative, which is about as poor as guessing one value. Only 8 of those were measured from a clean face, and there rev-vdW-DF2 was off by 0.4 eV (56%). The tilts of 22 were off by 23° (109%), mostly too large. The thicknesses of 13 were off by 18%, and the densities of 18 by 19%, both mostly too small. The energies are unchecked. A second, harder search of 55 random layers found a packing over 0.1 eV lower for 3 of them, by up to 0.3 eV (16%). It moved their changes of work function, which depend strongly on the packing, by about 0.14 eV (12%) on average, and by up to 1.6 eV. Finer k-points moved 16 layers' energies by at most 0.02 eV (0.3% on average). The layer is a perfect crystal with at most three molecules in its cell, on a flat face. So small a cell can space the heads unevenly, which overstates a layer's crowding. A real layer has disordered chains, domains and pinholes, and may rebuild the face, as thiolates do on Cu, Ag and Au by binding adatoms. The search started from the stated form of the head, with acidic protons free to move, so another form may be lower. No barrier to forming the layer, or to its falling apart, was calculated. The energies leave out the entropy that a gas loses on binding, and any solvent, so they don't by themselves say which density forms. ", "face": {"name": "bare Ni(111)", "made": "The slab was cut from the bulk crystal, with 4 atomic layers. The lowest 2 are held at the bulk's places. It keeps the lattice constants of r²SCAN+rVV10, and was relaxed again in each layer's own cell."}, "molecule": {"formula": "C₆H₂F₅O₃P", "smiles": "OP(=O)(O)c1c(F)c(F)c(F)c(F)c1F", "R": "pentafluorophenyl"}, "equation": "R–PO(OH)₂ → RPO₃H* + ½ H₂", "notation": "* marks what is on the face, and a negative energy is downhill from the clean face and the gas. A tilt is from the face's normal, and the thickness runs from the clean face's highest atom to each molecule's highest, both other than H, and is averaged over the cell's molecules. The change of work function is that of the vacuum level over the face, against that under the slab. The change of moment is the whole cell's spin less the clean slab's, and is uncertain by about 0.2 μB, a third of a thiolate's.", "layers": [{"molecules_per_nm²": 3.85, "area_per_molecule_Å²": 26.0, "molecules_in_the_cell": 2, "k_points": "4×9, and 3×6 in r²SCAN+rVV10", "energy_of_the_equation_per_molecule_eV": {"rev-vdW-DF2": -1.82, "r²SCAN+rVV10": -2.4, "optB88-vdW": -2.16, "BEEF-vdW": -1.29}, "energy_per_area_in_rev-vdW-DF2_eV_per_nm²": -7.0, "change_of_work_function_eV": {"rev-vdW-DF2": -0.3, "r²SCAN+rVV10": -0.31, "optB88-vdW": -0.23, "BEEF-vdW": -0.1}, "change_of_moment_per_molecule_μB": {"rev-vdW-DF2": 0.2, "r²SCAN+rVV10": 0.2, "optB88-vdW": 0.2, "BEEF-vdW": 0.2}, "work_function_of_the_clean_slab_eV": {"rev-vdW-DF2": 5.37, "r²SCAN+rVV10": 5.01, "optB88-vdW": 5.39, "BEEF-vdW": 5.28}, "tilt_of_each_tail_degrees": [47, 7], "thickness_Å": 8.1, "each_molecule's_bonds_to_the_face_Å": ["O–Ni 1.96, O–Ni 1.97", "O–Ni 2.07, O–Ni 2.11, O–Ni 2.17"], "packings_relaxed_with_the_potential": 239, "DFT's_other_packings_above_it_eV_per_molecule": [0.02, 0.02, 0.05, 0.13]}, {"molecules_per_nm²": 3.21, "area_per_molecule_Å²": 31.2, "molecules_in_the_cell": 2, "k_points": "3×8, and 3×6 in r²SCAN+rVV10", "energy_of_the_equation_per_molecule_eV": {"rev-vdW-DF2": -1.86, "r²SCAN+rVV10": -2.43, "optB88-vdW": -2.17, "BEEF-vdW": -1.37}, "energy_per_area_in_rev-vdW-DF2_eV_per_nm²": -6.0, "change_of_work_function_eV": {"rev-vdW-DF2": -0.47, "r²SCAN+rVV10": -0.46, "optB88-vdW": -0.41, "BEEF-vdW": -0.29}, "change_of_moment_per_molecule_μB": {"rev-vdW-DF2": 0.2, "r²SCAN+rVV10": 0.0, "optB88-vdW": 0.2, "BEEF-vdW": 0.2}, "work_function_of_the_clean_slab_eV": {"rev-vdW-DF2": 5.37, "r²SCAN+rVV10": 5.01, "optB88-vdW": 5.38, "BEEF-vdW": 5.28}, "tilt_of_each_tail_degrees": [60, 11], "thickness_Å": 7.5, "each_molecule's_bonds_to_the_face_Å": ["O–Ni 2.00, O–Ni 2.04, O–Ni 2.09", "O–Ni 2.04, O–Ni 2.09"], "packings_relaxed_with_the_potential": 238, "DFT's_other_packings_above_it_eV_per_molecule": [0.0, 0.11, 0.11, 0.15]}, {"molecules_per_nm²": 2.75, "area_per_molecule_Å²": 36.4, "molecules_in_the_cell": 2, "k_points": "5×5, and 4×4 in r²SCAN+rVV10", "energy_of_the_equation_per_molecule_eV": {"rev-vdW-DF2": -1.66, "optB88-vdW": -1.79, "BEEF-vdW": -0.53}, "energy_per_area_in_rev-vdW-DF2_eV_per_nm²": -4.5, "change_of_work_function_eV": {"rev-vdW-DF2": 0.71, "optB88-vdW": 0.76, "BEEF-vdW": 0.93}, "change_of_moment_per_molecule_μB": {"rev-vdW-DF2": -0.7, "optB88-vdW": -0.7, "BEEF-vdW": -0.7}, "work_function_of_the_clean_slab_eV": {"rev-vdW-DF2": 5.36, "r²SCAN+rVV10": 5.02, "optB88-vdW": 5.39, "BEEF-vdW": 5.27}, "tilt_of_each_tail_degrees": [89, 36], "thickness_Å": 6.0, "each_molecule's_bonds_to_the_face_Å": ["O–Ni 1.97, C–Ni 1.97, C–Ni 1.98, C–Ni 1.99, C–Ni 2.01, C–Ni 2.03, C–Ni 2.04, O–Ni 2.06", "O–Ni 2.03, O–Ni 2.07, O–Ni 2.11"], "packings_relaxed_with_the_potential": 213, "DFT's_other_packings_above_it_eV_per_molecule": [0.18], "doubts": ["Some of these results are doubtful; see the notes after them."], "notes_on_the_results": {"doubts": ["r²SCAN+rVV10 gave no energy, since one of its runs didn't converge, lost its magnetism or stopped.", "A ring has leant over, and binds the metal through its own carbons, so its values are unlike an upright layer's, which in BEEF-vdW is often the lower."]}}], "between_the_densities": {"molecules_per_nm²_with_the_lowest_energy_per_molecule": {"rev-vdW-DF2": 3.21, "optB88-vdW": 3.21, "BEEF-vdW": 3.21}, "one_density_is_within_0.05_eV_of_the_lowest_in_every_method": true, "energy_of_each_added_molecule_eV": {"from 2.75 to 3.21 per nm²": {"rev-vdW-DF2": -3.1, "optB88-vdW": -4.5, "BEEF-vdW": -6.4}, "from 3.21 to 3.85 per nm²": {"rev-vdW-DF2": -1.6, "optB88-vdW": -2.1, "BEEF-vdW": -0.9}}, "note": "An added molecule's energy is a small difference between two layers, which magnifies their errors several times."}, "structure_of_one_layer": {"molecules_per_nm²": 3.85, "cell_Å": [[1.225, 10.61, 0.0], [-4.901, 0.0, 0.0], [0.0, 0.0, 36.0]], "atoms_Å": ["Ni -1.23 7.78 1.00 held", "Ni 0.00 7.07 3.00 held", "Ni -3.67 6.35 4.99", "Ni -2.44 5.67 6.97", "Ni -2.45 9.90 1.00 held", "Ni -1.23 9.20 3.00 held", "Ni -0.00 8.47 5.01", "Ni -3.65 7.78 6.96", "Ni -3.68 7.78 1.00 held", "Ni -2.45 7.07 3.00 held", "Ni -1.21 6.36 5.05", "Ni 0.04 5.64 7.06", "Ni 0.00 9.90 1.00 held", "Ni -3.68 9.20 3.00 held", "Ni -2.43 8.46 5.02", "Ni -1.21 7.79 7.15", "Ni -2.45 1.41 1.00 held", "Ni -1.23 0.71 3.00 held", "Ni -3.68 10.61 5.01", "Ni -2.46 9.88 6.96", "Ni -3.68 3.54 1.00 held", "Ni -2.45 2.83 3.00 held", "Ni -1.23 2.12 5.06", "Ni -0.01 1.38 7.10", "Ni 0.00 1.41 1.00 held", "Ni -3.68 0.71 3.00 held", "Ni -1.22 10.61 5.00", "Ni 0.01 9.88 6.96", "Ni -1.23 3.54 1.00 held", "Ni 0.00 2.83 3.00 held", "Ni -3.68 2.10 5.02", "Ni -2.47 1.36 7.04", "Ni -2.45 5.66 1.00 held", "Ni -1.23 4.95 3.00 held", "Ni -0.02 4.24 5.04", "Ni -3.69 3.51 6.95", "Ni 0.00 5.66 1.00 held", "Ni -3.68 4.95 3.00 held", "Ni -2.45 4.23 5.01", "Ni -1.26 3.55 7.11", "O -0.83 7.90 9.07", "P -0.24 6.68 9.78", "O 0.68 5.80 8.92", "O -1.37 5.81 10.44", "C 0.77 7.28 11.17", "C 1.68 8.32 10.95", "F 1.64 9.04 9.80", "C 2.66 8.66 11.87", "F 3.58 9.62 11.61", "C 2.70 8.00 13.10", "F 3.63 8.34 14.02", "C 1.78 6.99 13.38", "F 1.81 6.37 14.57", "C 0.84 6.64 12.41", "F -0.01 5.64 12.74", "H -1.50 4.92 9.98", "O -1.54 3.55 9.16", "P -1.31 2.14 9.68", "O -0.04 1.46 9.21", "O -2.48 1.16 9.20", "C -1.43 2.16 11.48", "C -0.60 1.39 12.29", "F 0.42 0.68 11.76", "C -0.76 1.32 13.67", "F 0.07 0.56 14.41", "C -1.77 2.05 14.28", "F -1.94 2.00 15.61", "C -2.62 2.84 13.50", "F -3.62 3.53 14.09", "C -2.45 2.88 12.12", "F -3.34 3.59 11.38", "H -3.48 1.37 9.40"]}, "run_times": ["rev-vdW-DF2 relaxation of a molecule in VASP, with the learned potential PET-MAD-S choosing the steps, 3 runs (17 atoms): 539 to 805 s each on 32 vCPUs (AMD EPYC).", "single points of a molecule in VASP, in rev-vdW-DF2, optB88-vdW, BEEF-vdW (17 atoms): 425 s on 32 vCPUs (AMD EPYC).", "single points of a molecule in VASP, in r²SCAN+rVV10 (17 atoms): 292 s on 32 vCPUs (AMD EPYC).", "rev-vdW-DF2 relaxation of a molecule in VASP, with the learned potential PET-MAD-S choosing the steps (2 atoms): 160 s on 8 vCPUs (AMD EPYC).", "single points of a molecule in VASP, in rev-vdW-DF2, optB88-vdW, BEEF-vdW (2 atoms): 206 s on 8 vCPUs (AMD EPYC).", "single points of a molecule in VASP, in r²SCAN+rVV10 (2 atoms): 183 s on 8 vCPUs (AMD EPYC).", "search over packings with the learned potential PET-MAD-S and D3, 15 runs (64 to 88 atoms): 315 to 922 s each on 32 vCPUs (AMD EPYC, Intel Xeon).", "rev-vdW-DF2 relaxation in VASP, with the learned potential PET-MAD-S choosing the steps, 15 runs (56 to 88 atoms): 2,318 to 33,951 s each on 32 vCPUs (AMD EPYC, Intel Xeon).", "rev-vdW-DF2 relaxation in VASP, with the learned potential PET-MAD-S choosing the steps, 14 runs (28 to 48 atoms): 2,215 to 14,920 s each on 16 vCPUs (AMD EPYC, Intel Xeon).", "single points in VASP, in rev-vdW-DF2, optB88-vdW, BEEF-vdW, with spin, 15 runs (28 to 88 atoms): 5,417 to 17,382 s each on 32 vCPUs (AMD EPYC, Intel Xeon).", "single points in VASP, in r²SCAN+rVV10, with spin, 3 runs (40 to 72 atoms): 9,319 to 20,826 s each on 32 vCPUs (AMD EPYC, Intel Xeon).", "single points in VASP, with no result as it ran out of memory, 3 runs: 6,525 to 29,200 s each on 32 vCPUs (AMD EPYC, Intel Xeon).", "single points in VASP, in rev-vdW-DF2, optB88-vdW, BEEF-vdW, with spin (80 atoms): 13,951 s on 60 vCPUs (AMD EPYC).", "single points in VASP, with no result as it passed its time limit: 39,604 s on 32 vCPUs (AMD EPYC).", "single points in VASP, in r²SCAN+rVV10, with spin, 2 runs (56 to 80 atoms): 16,960 to 23,163 s each on 60 vCPUs (AMD EPYC, Intel Xeon).", "search over packings with the learned potential PET-MAD-S and D3, 7 runs (40 to 44 atoms): 158 to 306 s each on 16 vCPUs (AMD EPYC, Intel Xeon).", "single points in VASP, with no result as it passed its time limit: 39,604 s on 60 vCPUs (Intel Xeon)."]}